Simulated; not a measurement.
{"series": "On CuCl₂(001), one Cu atom takes one SMe₂ after another", "what_changes": "their number", "about": "These values are gathered from the members' own records, and the series may have further members that aren't given here. A pair of members is compared in the methods that have both. The methods disagree on it if two put it in opposite orders, each by more than any stated margin, and it's otherwise too close to tell if one is within that margin. Signs are counted likewise. A percentage is null where the mean size is within the margin. Agreement between methods doesn't show that they're right.", "quantities": [{"quantity": "the energy to take up the last ligand, in eV", "methods_and_checks": ["A model of a step in thermal atomic layer etching. Materials and reagents are varied systematically, so this pair needn't be a known or workable etch. Each value is the energy of its equation's right side less the left, so a large positive one is a very unfavourable step. What isn't in square brackets is a gas. Each gas is the one written molecule, though some would condense or form dimers, as those of Al and Ga do strongly. Plane-wave PAW DFT, with no zero-point terms. Learned potentials proposed the structures, r²SCAN+rVV10 converged them, and any other method is a single point on those. RPBE has no dispersion term, so can put a state that dispersion binds, as it does a large adsorbed molecule, far too high. This sort of step hasn't been checked against measurements on surfaces. With two or more ligands on the atom, one search alone can miss a far lower form. "], "members": [{"member": "1", "note": "[surface] + SMe₂ → [Cu with 1 SMe₂]. SMe₂ is dimethyl sulfide. By a learned potential, the surface with 1 SMe₂ on its Cu atom is metastable by about 0.3 eV. HSE06-D3(BJ), RPBE and rev-vdW-DF2 are less sure here.", "r²SCAN+rVV10": -0.29, "HSE06-D3(BJ)": -0.17, "rev-vdW-DF2": -0.6, "RPBE": 0.33}, {"member": "2", "note": "[Cu with 1 SMe₂] + SMe₂ → [Cu with 2 SMe₂]. With 2 SMe₂, the Cu atom has moved 2.5 Å from its site, and is already partly removed. SMe₂ is dimethyl sulfide. By a learned potential, the surface with 2 SMe₂ on its Cu atom is metastable by about 0.5 eV. HSE06-D3(BJ), RPBE and rev-vdW-DF2 are less sure here.", "r²SCAN+rVV10": -0.45, "HSE06-D3(BJ)": -0.45, "rev-vdW-DF2": -0.38, "RPBE": 0.07}], "agreement": {"margin": 0.03, "all methods but RPBE": {"on_each_member's_sign": {"agree": 2, "disagree": 0}, "on_each_pair's_order": {"agree": 0, "disagree": 1}}, "all methods": {"on_each_member's_sign": {"agree": 0, "disagree": 2}, "on_each_pair's_order": {"agree": 0, "disagree": 1}}, "HSE06-D3(BJ) against r²SCAN+rVV10": {"on_each_member's_sign": {"agree": 2, "disagree": 0}, "on_each_pair's_order": {"agree": 1, "disagree": 0}, "mean_difference": 0.06, "mean_absolute_difference_as_percent_of_the_mean_size": 16.2, "mean_absolute_difference_in_changes_between_members_as_percent_of_their_mean_size": 75.0}, "rev-vdW-DF2 against r²SCAN+rVV10": {"on_each_member's_sign": {"agree": 2, "disagree": 0}, "on_each_pair's_order": {"agree": 0, "disagree": 1}, "mean_difference": -0.12, "mean_absolute_difference_as_percent_of_the_mean_size": 51.4, "mean_absolute_difference_in_changes_between_members_as_percent_of_their_mean_size": 237.5}, "RPBE against r²SCAN+rVV10": {"on_each_member's_sign": {"agree": 0, "disagree": 2}, "on_each_pair's_order": {"agree": 1, "disagree": 0}, "mean_difference": 0.57, "mean_absolute_difference_as_percent_of_the_mean_size": 154.1, "mean_absolute_difference_in_changes_between_members_as_percent_of_their_mean_size": 62.5}}}, {"quantity": "the energy for the atom to leave with its ligands, in eV", "methods_and_checks": ["A model of a step in thermal atomic layer etching. Materials and reagents are varied systematically, so this pair needn't be a known or workable etch. Each value is the energy of its equation's right side less the left, so a large positive one is a very unfavourable step. What isn't in square brackets is a gas. Each gas is the one written molecule, though some would condense or form dimers, as those of Al and Ga do strongly. Plane-wave PAW DFT, with no zero-point terms. Learned potentials proposed the structures, r²SCAN+rVV10 converged them, and any other method is a single point on those. RPBE has no dispersion term, so can put a state that dispersion binds, as it does a large adsorbed molecule, far too high. This sort of step hasn't been checked against measurements on surfaces. With two or more ligands on the atom, one search alone can miss a far lower form. "], "members": [{"member": "1", "note": "[Cu with 1 SMe₂] → [vacancy] + CuCl₂(SMe₂). By a learned potential, the surface with 1 SMe₂ on its Cu atom is metastable by about 0.3 eV. HSE06-D3(BJ), RPBE and rev-vdW-DF2 are less sure here.", "r²SCAN+rVV10": 2.44, "HSE06-D3(BJ)": 2.52, "rev-vdW-DF2": 2.22, "RPBE": 0.09}, {"member": "2", "note": "[Cu with 2 SMe₂] → [vacancy] + CuCl₂(SMe₂)₂. With 2 SMe₂, the Cu atom has moved 2.5 Å from its site, and is already partly removed. By a learned potential, the surface with 2 SMe₂ on its Cu atom is metastable by about 0.5 eV. HSE06-D3(BJ), RPBE and rev-vdW-DF2 are less sure here.", "r²SCAN+rVV10": 2.04, "HSE06-D3(BJ)": 2.2, "rev-vdW-DF2": 1.85, "RPBE": -0.28}], "agreement": {"margin": 0.03, "all methods but RPBE": {"on_each_member's_sign": {"agree": 2, "disagree": 0}, "on_each_pair's_order": {"agree": 1, "disagree": 0}}, "all methods": {"on_each_member's_sign": {"agree": 1, "disagree": 1}, "on_each_pair's_order": {"agree": 1, "disagree": 0}}, "HSE06-D3(BJ) against r²SCAN+rVV10": {"on_each_member's_sign": {"agree": 2, "disagree": 0}, "on_each_pair's_order": {"agree": 1, "disagree": 0}, "mean_difference": 0.12, "mean_absolute_difference_as_percent_of_the_mean_size": 5.4, "mean_absolute_difference_in_changes_between_members_as_percent_of_their_mean_size": 20.0}, "rev-vdW-DF2 against r²SCAN+rVV10": {"on_each_member's_sign": {"agree": 2, "disagree": 0}, "on_each_pair's_order": {"agree": 1, "disagree": 0}, "mean_difference": -0.205, "mean_absolute_difference_as_percent_of_the_mean_size": 9.2, "mean_absolute_difference_in_changes_between_members_as_percent_of_their_mean_size": 7.5}, "RPBE against r²SCAN+rVV10": {"on_each_member's_sign": {"agree": 1, "disagree": 1}, "on_each_pair's_order": {"agree": 1, "disagree": 0}, "mean_difference": -2.33, "mean_absolute_difference_as_percent_of_the_mean_size": 104.2, "mean_absolute_difference_in_changes_between_members_as_percent_of_their_mean_size": 7.5}}}, {"quantity": "the energy of the whole removal from this site, in eV", "methods_and_checks": ["A model of a step in thermal atomic layer etching. Materials and reagents are varied systematically, so this pair needn't be a known or workable etch. Each value is the energy of its equation's right side less the left, so a large positive one is a very unfavourable step. What isn't in square brackets is a gas. Each gas is the one written molecule, though some would condense or form dimers, as those of Al and Ga do strongly. Plane-wave PAW DFT, with no zero-point terms. Learned potentials proposed the structures, r²SCAN+rVV10 converged them, and any other method is a single point on those. RPBE has no dispersion term, so can put a state that dispersion binds, as it does a large adsorbed molecule, far too high. This sort of step hasn't been checked against measurements on surfaces. With two or more ligands on the atom, one search alone can miss a far lower form. "], "members": [{"member": "1", "note": "[surface] + SMe₂ → [vacancy] + CuCl₂(SMe₂). HSE06-D3(BJ), RPBE and rev-vdW-DF2 are less sure here.", "r²SCAN+rVV10": 2.15, "HSE06-D3(BJ)": 2.35, "rev-vdW-DF2": 1.62, "RPBE": 0.42}, {"member": "2", "note": "[surface] + 2 SMe₂ → [vacancy] + CuCl₂(SMe₂)₂. HSE06-D3(BJ), RPBE and rev-vdW-DF2 are less sure here.", "r²SCAN+rVV10": 1.31, "HSE06-D3(BJ)": 1.58, "rev-vdW-DF2": 0.87, "RPBE": 0.11}], "agreement": {"margin": 0.03, "all methods but RPBE": {"on_each_member's_sign": {"agree": 2, "disagree": 0}, "on_each_pair's_order": {"agree": 1, "disagree": 0}}, "all methods": {"on_each_member's_sign": {"agree": 2, "disagree": 0}, "on_each_pair's_order": {"agree": 1, "disagree": 0}}, "HSE06-D3(BJ) against r²SCAN+rVV10": {"on_each_member's_sign": {"agree": 2, "disagree": 0}, "on_each_pair's_order": {"agree": 1, "disagree": 0}, "mean_difference": 0.235, "mean_absolute_difference_as_percent_of_the_mean_size": 13.6, "mean_absolute_difference_in_changes_between_members_as_percent_of_their_mean_size": 8.3}, "rev-vdW-DF2 against r²SCAN+rVV10": {"on_each_member's_sign": {"agree": 2, "disagree": 0}, "on_each_pair's_order": {"agree": 1, "disagree": 0}, "mean_difference": -0.485, "mean_absolute_difference_as_percent_of_the_mean_size": 28.0, "mean_absolute_difference_in_changes_between_members_as_percent_of_their_mean_size": 10.7}, "RPBE against r²SCAN+rVV10": {"on_each_member's_sign": {"agree": 2, "disagree": 0}, "on_each_pair's_order": {"agree": 1, "disagree": 0}, "mean_difference": -1.46, "mean_absolute_difference_as_percent_of_the_mean_size": 84.7, "mean_absolute_difference_in_changes_between_members_as_percent_of_their_mean_size": 63.1}}}, {"quantity": "the energy of the whole removal from the bulk crystal, in eV", "methods_and_checks": ["A model of a step in thermal atomic layer etching. Materials and reagents are varied systematically, so this pair needn't be a known or workable etch. Each value is the energy of its equation's right side less the left, so a large positive one is a very unfavourable step. What isn't in square brackets is a gas. Each gas is the one written molecule, though some would condense or form dimers, as those of Al and Ga do strongly. Plane-wave PAW DFT, with no zero-point terms. Learned potentials proposed the structures, r²SCAN+rVV10 converged them, and any other method is a single point on those. RPBE has no dispersion term, so can put a state that dispersion binds, as it does a large adsorbed molecule, far too high. This sort of step hasn't been checked against measurements on surfaces. With two or more ligands on the atom, one search alone can miss a far lower form. "], "members": [{"member": "1", "note": "[Cu's share of the crystal] + SMe₂ → CuCl₂(SMe₂).", "r²SCAN+rVV10": 0.6, "HSE06-D3(BJ)": 0.75, "rev-vdW-DF2": 0.39, "RPBE": -0.31}, {"member": "2", "note": "[Cu's share of the crystal] + 2 SMe₂ → CuCl₂(SMe₂)₂.", "r²SCAN+rVV10": -0.25, "HSE06-D3(BJ)": -0.02, "rev-vdW-DF2": -0.35, "RPBE": -0.62}], "agreement": {"margin": 0.03, "all methods but RPBE": {"on_each_member's_sign": {"agree": 1, "disagree": 0, "too_close_to_tell": 1}, "on_each_pair's_order": {"agree": 1, "disagree": 0}}, "all methods": {"on_each_member's_sign": {"agree": 0, "disagree": 1, "too_close_to_tell": 1}, "on_each_pair's_order": {"agree": 1, "disagree": 0}}, "HSE06-D3(BJ) against r²SCAN+rVV10": {"on_each_member's_sign": {"agree": 1, "disagree": 0, "too_close_to_tell": 1}, "on_each_pair's_order": {"agree": 1, "disagree": 0}, "mean_difference": 0.19, "mean_absolute_difference_as_percent_of_the_mean_size": 44.7, "mean_absolute_difference_in_changes_between_members_as_percent_of_their_mean_size": 9.4}, "rev-vdW-DF2 against r²SCAN+rVV10": {"on_each_member's_sign": {"agree": 2, "disagree": 0}, "on_each_pair's_order": {"agree": 1, "disagree": 0}, "mean_difference": -0.155, "mean_absolute_difference_as_percent_of_the_mean_size": 36.5, "mean_absolute_difference_in_changes_between_members_as_percent_of_their_mean_size": 12.9}, "RPBE against r²SCAN+rVV10": {"on_each_member's_sign": {"agree": 1, "disagree": 1}, "on_each_pair's_order": {"agree": 1, "disagree": 0}, "mean_difference": -0.64, "mean_absolute_difference_as_percent_of_the_mean_size": 150.6, "mean_absolute_difference_in_changes_between_members_as_percent_of_their_mean_size": 63.5}}}]}